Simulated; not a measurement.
{"subject": "Diffusion of the Al vacancy along the coincidence interface of Al3Sc(111) with N-terminated TiN(111)", "series": ["Vacancies, alone or with a guest, diffusing along the coincidence interface of Al3Sc(111) with N-terminated TiN(111), in which the moving element changes", "Diffusion of the Al vacancy along interfaces of Al3Sc (L12), in which the liner or cap changes"], "method": "Plane-wave PAW r²SCAN, at a cutoff of 510 eV, with no spin–orbit coupling, zero-point energy, tunnelling or entropy. The periodic cell has 156 sites and one defect, 10.0 Å from its images. Its size is fixed, as are the atoms at its second interface, 13.0 Å away through the Al3Sc and 8.8 Å on the other side. The perfect crystal's cell has 108 sites, and meshes that are about as dense. A learned potential proposed the defect's forms and the hops between them, some of several atoms at once, from 4.5 Å into the Al3Sc, where heights are negative, to 1.0 Å beyond the interface. An optimiser of ours then relaxed on r²SCAN's forces the forms that might be lowest, and the forms and saddles of the lowest routes, aiming at 0.03 eV/Å, on 4 k-points and with a Gaussian smearing of 0.25 eV. Those runs had no spin. Hops in which atoms pass from site to site in a ring round the cell, or that take an antisite about half its width from the rest of the defect, were left out. Each relaxed hop was traced from end to end, in steps that move no atom by more than about 1 Å, so a short one may have no points but its ends and its top. No frequencies were calculated. Each energy is a single point on 27 k-points, with a search for lower electronic states, extrapolated from a smearing of 0.15 eV. There the program solves a few k-points and interpolates to the rest, and the search's trials take a coarser mesh. The other methods are such single points on r²SCAN's deciding structures, on 27 k-points, scaled to their own volume of Al3Sc: PBEsol (480 eV, lengths × 0.9961) and RPBE (480 eV, lengths × 1.0128). Lengths, charges and moments are r²SCAN's. A route is a chain of hops that carries the defect on without end, at least partly along the named direction, and its migration barrier is its highest point over that defect's lowest form. Either element could hop into the vacancy, making antisites near it (up to three in the search's starts), so the defect is any such group that lacks one Al atom, and it travels whole. Routes that need a second vacancy are left out. The clean interface has the crystal's composition, and a strongly bound defect may mean that a real one doesn't. Each migration barrier counts from the lowest state in its own cell, so where the interface binds the mover it can have a higher one than the crystal and still carry more.", "known_errors": "In random cases without a gap, a second search, twice as hard and on another potential, changed the easiest direction's value by 0.03 eV on average (2% of the mean value), and by over 0.1 eV in 4 of 32, and the other direction's by 0.02 eV on average (1% of the mean value), and by over 0.1 eV in 3 of 32. In tests, mostly of metals' grain boundaries, a new search in a cell of about twice the area changed the easiest direction's value by 0.15 eV on average (8% of the mean value), and by over 0.1 eV in 7 of 12, and the other direction's by 0.13 eV on average (6% of the mean value), and by over 0.1 eV in 3 of 11. One ordered boundary or interface at 0 K isn't a real one, which is more disordered and has many routes. ", "lab_check": "This sort missed its lab check, of activation energies along wires' interfaces. Differences between liners or caps were off by 0.39 eV, or 128% of their measured size. Real liners and caps are often amorphous, and ours are crystals.", "clean_interface": {"method": "r²SCAN", "surface_cells_of_wire_and_partner": [1, 4], "angle_between_their_shortest_lattice_vectors_deg": 0.0, "wire_strain_percent": 0, "partner_principal_strains_percent": [-3.4, -3.4], "wire_thickness_A": 13.0, "partner_thickness_A": 8.8, "wire_atoms_in_a_full_layer": 12, "wire_atoms_added_at_the_interface": 0, "wires_outer_layers": [{"atoms": 12, "spacing_from_the_partners_first_layer_A": 1.15}], "pairs_across_the_interface": {"Al-N": {"shortest_A": 1.98, "within_2.3_A": {"pairs_per_nm2": 31.1, "mean_A": 1.98}}, "Al-Ti": {"shortest_A": 2.95, "within_3.37_A": {"pairs_per_nm2": 31.1, "mean_A": 2.96}}, "Sc-N": {"shortest_A": 2.16, "within_2.89_A": {"pairs_per_nm2": 10.4, "mean_A": 2.16}}, "Sc-Ti": {"shortest_A": 3.1, "within_3.96_A": {"pairs_per_nm2": 10.4, "mean_A": 3.1}}}, "work_of_separation_J_m2": 4.72, "work_of_parting_one_layer_within_the_wire_J_m2": 2.67, "found_by": "learned potentials' searches over translations and the number of the wire's formula units, with the lowest forms relaxed in r²SCAN. The orientation and termination were chosen, and the interface was kept sharp."}, "in_the_perfect_crystal": [{"defect": "the Al vacancy", "searched": {"PET-MAD": {"starts": 78, "forms": 46, "paths": 24}, "r²SCAN": {"forms": 7, "paths": 1}}, "forms": [{"form": "A", "emptiest_Al_site_before_it_was_emptied": {"neighbours_A": {"Sc": [2.89, 2.89, 2.89, 2.89], "Al": [2.89, 2.89, 2.89, 2.89, 2.89, 2.89, 2.89, 2.89]}, "next_atom_beyond_those_A": 4.09, "Voronoi_volume_A3": 17.1}, "nearest_atom_to_that_site_now_A": 2.86, "over_the_lowest_form_eV": {"r²SCAN": 0.0}}, {"form": "B", "antisites": ["Sc on Al, 2.9 Å from the empty site"], "element_of_the_empty_site": "Sc", "emptiest_Sc_site_before_it_was_emptied": {"neighbours_A": {"Al": [2.89, 2.89, 2.89, 2.89, 2.89, 2.89, 2.89, 2.89, 2.89, 2.89, 2.89, 2.89]}, "next_atom_beyond_those_A": 4.09, "Voronoi_volume_A3": 17.1}, "nearest_atom_to_that_site_now_A": 2.6, "over_the_lowest_form_eV": {"r²SCAN": 1.49}}, {"form": "C", "antisites": ["Sc on Al, 5.0 Å from the empty site"], "element_of_the_empty_site": "Sc", "emptiest_Sc_site_before_it_was_emptied": {"neighbours_A": {"Al": [2.89, 2.89, 2.89, 2.89, 2.89, 2.89, 2.89, 2.89, 2.89, 2.89, 2.89, 2.89]}, "next_atom_beyond_those_A": 4.09, "Voronoi_volume_A3": 17.1}, "nearest_atom_to_that_site_now_A": 2.8, "over_the_lowest_form_eV": {"r²SCAN": 1.73}}, {"form": "D", "antisites": ["Al on Sc, 2.9 Å from the empty site", "Sc on Al, 5.8 Å from the empty site"], "element_of_the_empty_site": "Al", "emptiest_Al_site_before_it_was_emptied": {"neighbours_A": {"Sc": [2.89, 2.89, 2.89, 2.89], "Al": [2.89, 2.89, 2.89, 2.89, 2.89, 2.89, 2.89, 2.89]}, "next_atom_beyond_those_A": 4.09, "Voronoi_volume_A3": 17.1}, "nearest_atom_to_that_site_now_A": 2.59, "over_the_lowest_form_eV": {"r²SCAN": 2.69}}, {"form": "E", "antisites": ["Al on Sc, 2.9 Å from the empty site", "Sc on Al, 2.9 Å from the empty site"], "element_of_the_empty_site": "Al", "emptiest_Al_site_before_it_was_emptied": {"neighbours_A": {"Sc": [2.89, 2.89, 2.89, 2.89], "Al": [2.89, 2.89, 2.89, 2.89, 2.89, 2.89, 2.89, 2.89]}, "next_atom_beyond_those_A": 4.09, "Voronoi_volume_A3": 17.1}, "nearest_atom_to_that_site_now_A": 2.3, "over_the_lowest_form_eV": {"r²SCAN": 2.73}}, {"form": "F", "antisites": ["Al on Sc, 2.9 Å from the empty site", "Sc on Al, 4.1 Å from the empty site"], "element_of_the_empty_site": "Al", "emptiest_Al_site_before_it_was_emptied": {"neighbours_A": {"Sc": [2.89, 2.89, 2.89, 2.89], "Al": [2.89, 2.89, 2.89, 2.89, 2.89, 2.89, 2.89, 2.89]}, "next_atom_beyond_those_A": 4.09, "Voronoi_volume_A3": 17.1}, "nearest_atom_to_that_site_now_A": 2.45, "over_the_lowest_form_eV": {"r²SCAN": 2.78}}, {"form": "G", "antisites": ["Al on Sc, 2.9 Å from the empty site", "Sc on Al, 5.0 Å from the empty site"], "element_of_the_empty_site": "Al", "emptiest_Al_site_before_it_was_emptied": {"neighbours_A": {"Sc": [2.89, 2.89, 2.89, 2.89], "Al": [2.89, 2.89, 2.89, 2.89, 2.89, 2.89, 2.89, 2.89]}, "next_atom_beyond_those_A": 4.09, "Voronoi_volume_A3": 17.1}, "nearest_atom_to_that_site_now_A": 2.51, "over_the_lowest_form_eV": {"r²SCAN": 2.91}}], "main_hops": [{"hop": 1, "between_forms": ["A", "A"], "atoms_that_move_A": [["Al", 2.83]], "Al_at_the_top": {"neighbours_A": {"Al": [2.54, 2.54, 2.95, 2.95], "Sc": [2.77, 2.77]}, "next_atom_beyond_those_A": 3.44, "Voronoi_volume_A3": 21.6, "Bader_charge_e": -0.72}, "top_over_its_two_ends_eV": {"r²SCAN": [1.05, 1.05]}, "top_over_the_lowest_form_eV": {"r²SCAN": 1.05}}], "lowest_route_in_any_direction": {"hops_in_a_repeat": 2, "repeat_A": 4.09, "highest_hop": 1, "migration_barrier_eV": {"r²SCAN": 1.05, "PBEsol": 0.99, "RPBE": 0.91}}}], "at_the_interface": [{"defect": "the Al vacancy", "searched": {"PET-MAD": {"starts": 786, "forms": 254, "paths": 403}, "r²SCAN": {"forms": 8, "paths": 3}}, "forms": [{"form": "A", "emptiest_Al_site_before_it_was_emptied": {"height_A": -0.53, "neighbours_A": {"N": [1.98, 1.98, 1.99]}, "next_atom_beyond_those_A": 2.8, "Voronoi_volume_A3": 12.6}, "nearest_atom_to_that_site_now_A": 2.08, "over_the_lowest_form_eV": {"r²SCAN": 0.0}}, {"form": "B", "emptiest_Al_site_before_it_was_emptied": {"height_A": -0.53, "neighbours_A": {"N": [1.98, 1.98, 1.99]}, "next_atom_beyond_those_A": 2.8, "Voronoi_volume_A3": 12.6}, "nearest_atom_to_that_site_now_A": 2.08, "over_the_lowest_form_eV": {"r²SCAN": 0.01}}, {"form": "C", "antisites": ["Sc on Al, 2.9 Å from the empty site"], "element_of_the_empty_site": "Sc", "emptiest_Sc_site_before_it_was_emptied": {"height_A": -0.71, "neighbours_A": {"N": [2.16, 2.16, 2.16]}, "next_atom_beyond_those_A": 2.83, "Voronoi_volume_A3": 13.5}, "nearest_atom_to_that_site_now_A": 2.21, "over_the_lowest_form_eV": {"r²SCAN": 0.02}}, {"form": "D", "antisites": ["Sc on Al, 5.0 Å from the empty site"], "element_of_the_empty_site": "Sc", "emptiest_Sc_site_before_it_was_emptied": {"height_A": -0.71, "neighbours_A": {"N": [2.16, 2.16, 2.16]}, "next_atom_beyond_those_A": 2.83, "Voronoi_volume_A3": 13.5}, "nearest_atom_to_that_site_now_A": 2.21, "over_the_lowest_form_eV": {"r²SCAN": 0.13}}, {"form": "E", "antisites": ["Sc on Al, 5.0 Å from the empty site"], "element_of_the_empty_site": "Sc", "emptiest_Sc_site_before_it_was_emptied": {"height_A": -0.71, "neighbours_A": {"N": [2.16, 2.16, 2.16]}, "next_atom_beyond_those_A": 2.83, "Voronoi_volume_A3": 13.5}, "nearest_atom_to_that_site_now_A": 2.2, "over_the_lowest_form_eV": {"r²SCAN": 0.13}}, {"form": "F", "antisites": ["Sc on Al, 2.9 Å from the empty site"], "element_of_the_empty_site": "Sc", "emptiest_Sc_site_before_it_was_emptied": {"height_A": -2.97, "neighbours_A": {"Al": [2.89, 2.89, 2.89, 2.89, 2.89, 2.89, 2.91, 2.91, 2.91, 2.93, 2.93, 2.93]}, "next_atom_beyond_those_A": 3.94, "Voronoi_volume_A3": 17.3}, "nearest_atom_to_that_site_now_A": 2.73, "over_the_lowest_form_eV": {"r²SCAN": 0.49}}], "main_hops": [{"hop": 1, "between_forms": ["A", "B"], "atoms_that_move_A": [["Al", 2.91]], "Al_at_the_top": {"height_A": -1.14, "neighbours_A": {"N": [1.86]}, "next_atom_beyond_those_A": 2.49, "Voronoi_volume_A3": 16.6}, "top_over_its_two_ends_eV": {"r²SCAN": [1.19, 1.18]}, "top_over_the_lowest_form_eV": {"r²SCAN": 1.19}}, {"hop": 2, "between_forms": ["A", "B"], "atoms_that_move_A": [["Al", 2.76]], "Al_at_the_top": {"height_A": -0.57, "neighbours_A": {"N": [1.81]}, "next_atom_beyond_those_A": 2.22, "Voronoi_volume_A3": 15.1}, "top_over_its_two_ends_eV": {"r²SCAN": [1.28, 1.28]}, "top_over_the_lowest_form_eV": {"r²SCAN": 1.28}}], "lowest_route_along_[10-1]": {"hops_in_a_repeat": 2, "repeat_A": {"[10-1]": 5.78, "[-12-1]": 0.0}, "highest_hop": 2, "migration_barrier_eV": {"r²SCAN": 1.28, "PBEsol": 1.28, "RPBE": 1.16}}, "lowest_route_along_[-12-1]": {"hops_in_a_repeat": 2, "repeat_A": {"[10-1]": 2.89, "[-12-1]": 5.01}, "highest_hop": 2, "migration_barrier_eV": {"r²SCAN": 1.28, "PBEsol": 1.28, "RPBE": 1.16}}}], "result": {"in the perfect crystal": {"migration_barrier_eV": {"r²SCAN": 1.05, "PBEsol": 0.99, "RPBE": 0.91}}, "along [10-1]": {"migration_barrier_eV": {"r²SCAN": 1.28, "PBEsol": 1.28, "RPBE": 1.16}}, "along [-12-1]": {"migration_barrier_eV": {"r²SCAN": 1.28, "PBEsol": 1.28, "RPBE": 1.16}}, "segregation_energy_eV_negative_if_bound": {"r²SCAN": -0.48, "PBEsol": -0.29, "RPBE": -0.47}, "easiest_top_over_the_lowest_state_in_the_perfect_crystal_eV": {"r²SCAN": 0.8, "PBEsol": 0.98, "RPBE": 0.69}, "easiest_direction_less_the_perfect_crystal_eV": {"r²SCAN": 0.23, "PBEsol": 0.29, "RPBE": 0.25}, "agreement": "The methods agree on the sign. In r²SCAN, PBEsol and RPBE the migration barrier is higher along the interface. They span 0.06 eV, or 21% of the largest.", "with_the_segregation_energy_counted": {"about": "That difference plus the segregation energy is the change in the activation energy of the flux that this defect carries, while it's dilute and in equilibrium with the perfect crystal. A strongly bound one soon fills its sites, and then gains less. Another defect may carry more.", "easiest_direction_less_the_perfect_crystal_eV": {"r²SCAN": -0.25, "PBEsol": 0.0, "RPBE": -0.21}, "agreement": "In r²SCAN and RPBE that flux has a lower activation energy along the interface. In PBEsol the difference is within 0.05 eV of zero. They span 0.25 eV, or 100% of the largest."}, "log10_rates": {"about": "The common logarithm of (kT/h) exp(−E/kT), per second, with that migration barrier as E. The prefactor is assumed, and entropies and correlation are left out, so it may be off by a few powers of ten. It's for a defect that is already there.", "at_100_C": {"easiest direction": {"r²SCAN": -4.4, "PBEsol": -4.4, "RPBE": -2.8, "spread": 1.6}, "perfect crystal": {"r²SCAN": -1.3, "PBEsol": -0.5, "RPBE": 0.6, "spread": 1.9}}, "at_400_C": {"easiest direction": {"r²SCAN": 3.6, "PBEsol": 3.6, "RPBE": 4.5, "spread": 0.9}, "perfect crystal": {"r²SCAN": 5.3, "PBEsol": 5.7, "RPBE": 6.3, "spread": 1.0}}}}, "structures": {"of": "the Al vacancy, at the interface, relaxed in r²SCAN", "cell_A": [[8.6688, 5.0049, 0.0], [-8.6688, 5.0049, 0.0], [2.8896, -1.6683, 21.8474]], "interface_at_z_A": 10.92, "symbols": "Sc Ti Ti Ti Ti N N N N Sc Ti Ti Ti Ti N N N N Sc Ti Ti Ti Ti N N N N Al Al Al Al Al Al Al Al Al Sc Sc Sc Sc Sc N N N N Ti Ti Ti Ti N N N N Ti Ti Ti Ti N N N N Sc Sc Sc Sc Sc N N N N Ti Ti Ti Ti N N N N Ti Ti Ti Ti N N N N Sc Sc Sc Sc Sc N N N N Ti Ti Ti Ti N N N N Ti Ti Ti Ti N N N N Al Al Al Al Al Al Al Al Al Al Al Al Al Al Al Al Al Al Al Al Al Al Al Al Al Al Al Al Al Al Al Al Al Al Al Al Al Al Al Al Al Al Al Al", "lowest_form_A": [[4.33, 0.84, 20.41], [7.22, -0.83, 17.76], [2.89, 1.67, 17.79], [4.33, -0.82, 17.79], [5.76, 1.67, 17.79], [5.8, -0.01, 19.09], [1.44, 2.51, 19.23], [2.85, -0.01, 19.09], [4.33, 2.54, 19.09], [1.44, 5.84, 20.41], [4.33, 4.18, 17.76], [0.0, 6.68, 17.79], [1.44, 4.18, 17.79], [2.88, 6.68, 17.79], [2.91, 4.99, 19.09], [-1.45, 7.51, 19.23], [-0.04, 4.99, 19.09], [1.44, 7.55, 19.09], [7.22, 5.84, 20.41], [10.11, 4.18, 17.76], [5.78, 6.68, 17.79], [7.22, 4.18, 17.79], [8.65, 6.68, 17.79], [8.69, 4.99, 19.09], [4.33, 7.51, 19.23], [5.74, 4.99, 19.09], [7.22, 7.55, 19.09], [-0.05, 3.37, 20.22], [1.44, 0.79, 20.22], [2.93, 3.37, 20.22], [-2.94, 8.37, 20.22], [-1.45, 5.79, 20.22], [0.04, 8.37, 20.22], [2.84, 8.37, 20.22], [4.33, 5.79, 20.22], [5.82, 8.37, 20.22], [4.33, 0.84, 0.82], [-1.45, 4.18, 3.19], [1.44, 2.51, 5.59], [4.33, 0.87, 7.94], [-1.56, 4.19, 10.25], [2.86, 0.08, 11.61], [4.33, 2.46, 11.54], [5.79, 0.08, 11.61], [1.42, 2.52, 11.38], [4.33, 0.8, 12.83], [-0.03, 3.35, 12.84], [1.42, 0.85, 12.85], [2.89, 3.34, 12.84], [2.88, 1.68, 14.07], [7.21, -0.83, 14.05], [5.78, 1.68, 14.07], [4.33, -0.84, 14.06], [4.33, 2.51, 15.31], [2.88, 0.01, 15.31], [1.43, 2.51, 15.32], [5.77, 0.01, 15.31], [2.88, 3.33, 16.56], [1.44, 0.85, 16.55], [-0.0, 3.34, 16.56], [4.33, 0.84, 16.57], [1.44, 5.85, 0.83], [-4.34, 9.18, 3.19], [-1.45, 7.52, 5.59], [1.44, 5.86, 7.96], [-4.34, 9.16, 10.21], [0.01, 5.03, 11.52], [1.46, 7.48, 11.52], [2.85, 5.01, 11.53], [-1.43, 7.53, 11.38], [1.45, 5.85, 12.86], [-2.9, 8.35, 12.84], [-1.43, 5.85, 12.85], [0.01, 8.36, 12.83], [0.0, 6.69, 14.07], [4.33, 4.16, 14.06], [2.89, 6.69, 14.06], [1.44, 4.17, 14.06], [1.44, 7.51, 15.31], [0.0, 5.02, 15.31], [-1.44, 7.52, 15.32], [2.88, 5.0, 15.32], [-0.01, 8.35, 16.56], [-1.45, 5.85, 16.55], [-2.89, 8.34, 16.56], [1.44, 5.85, 16.57], [7.22, 5.85, 0.83], [1.43, 9.18, 3.19], [4.33, 7.5, 5.55], [7.21, 5.86, 7.96], [1.55, 9.2, 10.25], [5.81, 5.01, 11.53], [7.2, 7.48, 11.52], [8.65, 5.03, 11.52], [4.33, 7.42, 11.51], [7.21, 5.85, 12.86], [2.93, 8.37, 12.77], [4.33, 5.82, 12.85], [5.73, 8.37, 12.77], [5.76, 6.68, 14.06], [10.12, 4.18, 14.05], [8.65, 6.69, 14.07], [7.22, 4.17, 14.06], [7.22, 7.51, 15.31], [5.77, 5.0, 15.32], [4.33, 7.51, 15.3], [8.65, 5.02, 15.31], [5.76, 8.34, 16.56], [4.33, 5.85, 16.55], [2.89, 8.34, 16.55], [7.21, 5.85, 16.57], [-0.02, 3.35, 0.84], [1.44, 0.83, 0.84], [2.89, 3.35, 0.84], [2.89, 1.68, 3.21], [1.44, 4.18, 3.21], [-0.01, 1.67, 3.21], [5.76, 0.01, 5.56], [4.33, 2.5, 5.56], [2.89, 0.01, 5.56], [-0.0, 3.35, 7.96], [1.45, 0.85, 7.94], [2.87, 3.35, 7.92], [2.92, 1.62, 10.45], [5.74, 1.62, 10.45], [-2.91, 8.36, 0.84], [-1.45, 5.84, 0.84], [0.0, 8.36, 0.84], [-0.01, 6.68, 3.21], [-1.45, 9.19, 3.21], [-2.9, 6.68, 3.21], [2.88, 5.01, 5.57], [1.44, 7.52, 5.57], [-0.01, 5.02, 5.58], [-2.88, 8.35, 7.93], [-1.46, 5.86, 7.94], [-0.01, 8.36, 7.95], [0.06, 6.66, 10.4], [1.42, 4.24, 10.4], [2.9, 6.66, 10.43], [2.87, 8.36, 0.84], [4.33, 5.84, 0.84], [5.78, 8.36, 0.84], [5.78, 6.68, 3.2], [4.33, 9.19, 3.2], [2.88, 6.68, 3.2], [8.66, 5.02, 5.58], [7.21, 7.52, 5.57], [5.78, 5.01, 5.57], [2.91, 8.35, 7.89], [4.33, 5.87, 7.94], [5.74, 8.35, 7.88], [5.76, 6.66, 10.43], [7.24, 4.24, 10.4], [8.6, 6.66, 10.4]], "top_of_the_easiest_route_A": [[4.33, 0.84, 20.41], [7.22, -0.83, 17.76], [2.89, 1.67, 17.79], [4.33, -0.82, 17.79], [5.76, 1.67, 17.79], [5.8, -0.01, 19.09], [1.44, 2.51, 19.23], [2.85, -0.01, 19.09], [4.33, 2.54, 19.09], [1.44, 5.84, 20.41], [4.33, 4.18, 17.76], [0.0, 6.68, 17.79], [1.44, 4.18, 17.79], [2.88, 6.68, 17.79], [2.91, 4.99, 19.09], [-1.45, 7.51, 19.23], [-0.04, 4.99, 19.09], [1.44, 7.55, 19.09], [7.22, 5.84, 20.41], [10.11, 4.18, 17.76], [5.78, 6.68, 17.79], [7.22, 4.18, 17.79], [8.65, 6.68, 17.79], [8.69, 4.99, 19.09], [4.33, 7.51, 19.23], [5.74, 4.99, 19.09], [7.22, 7.55, 19.09], [-0.05, 3.37, 20.22], [1.44, 0.79, 20.22], [2.93, 3.37, 20.22], [-2.94, 8.37, 20.22], [-1.45, 5.79, 20.22], [0.04, 8.37, 20.22], [2.84, 8.37, 20.22], [4.33, 5.79, 20.22], [5.82, 8.37, 20.22], [4.35, 0.85, 0.81], [-1.41, 4.19, 3.17], [1.48, 2.54, 5.55], [4.44, 0.9, 7.79], [-1.59, 4.22, 10.23], [2.85, -0.01, 11.68], [4.38, 2.41, 11.54], [5.71, 0.11, 11.54], [1.34, 2.56, 11.51], [4.33, 0.84, 12.9], [-0.06, 3.37, 12.84], [1.43, 0.89, 12.82], [2.88, 3.28, 12.77], [2.87, 1.68, 14.08], [7.18, -0.82, 14.06], [5.78, 1.68, 14.09], [4.32, -0.84, 14.08], [4.32, 2.51, 15.32], [2.87, 0.0, 15.31], [1.42, 2.51, 15.31], [5.77, -0.0, 15.32], [2.87, 3.33, 16.56], [1.44, 0.85, 16.56], [-0.01, 3.34, 16.56], [4.32, 0.84, 16.57], [1.46, 5.86, 0.82], [-4.31, 9.21, 3.17], [-1.41, 7.54, 5.58], [1.53, 5.88, 7.96], [-4.38, 9.05, 10.23], [-0.01, 5.04, 11.51], [1.46, 7.48, 11.54], [2.84, 4.99, 11.53], [-1.37, 7.57, 11.44], [1.44, 5.83, 12.87], [-2.89, 8.34, 12.84], [-1.46, 5.85, 12.84], [0.02, 8.36, 12.85], [-0.01, 6.68, 14.07], [4.32, 4.14, 14.05], [2.88, 6.66, 14.07], [1.43, 4.16, 14.06], [1.44, 7.5, 15.32], [-0.02, 5.02, 15.32], [-1.44, 7.52, 15.31], [2.88, 5.0, 15.31], [-0.01, 8.35, 16.56], [-1.46, 5.85, 16.56], [-2.89, 8.34, 16.56], [1.44, 5.84, 16.57], [7.24, 5.86, 0.82], [1.47, 9.2, 3.18], [4.37, 7.54, 5.55], [7.3, 5.91, 7.96], [1.5, 9.22, 10.27], [5.79, 5.0, 11.51], [7.17, 7.49, 11.53], [8.64, 5.05, 11.54], [4.32, 7.41, 11.51], [7.2, 5.85, 12.87], [2.92, 8.32, 12.81], [4.32, 5.79, 12.84], [5.72, 8.37, 12.77], [5.76, 6.68, 14.06], [10.11, 4.18, 14.05], [8.65, 6.69, 14.07], [7.22, 4.18, 14.07], [7.21, 7.52, 15.31], [5.78, 5.0, 15.32], [4.32, 7.5, 15.31], [8.65, 5.01, 15.32], [5.76, 8.34, 16.56], [4.33, 5.84, 16.56], [2.89, 8.34, 16.56], [7.21, 5.85, 16.57], [0.0, 3.36, 0.83], [1.46, 0.84, 0.84], [2.91, 3.36, 0.83], [2.92, 1.69, 3.19], [1.47, 4.2, 3.2], [0.03, 1.69, 3.2], [5.83, 0.03, 5.5], [4.38, 2.55, 5.5], [2.92, 0.03, 5.53], [0.06, 3.38, 7.96], [1.54, 0.9, 7.92], [2.93, 3.36, 7.84], [3.9, 0.6, 10.35], [5.98, 1.8, 10.32], [-2.89, 8.37, 0.83], [-1.43, 5.85, 0.83], [0.02, 8.36, 0.83], [0.03, 6.7, 3.2], [-1.42, 9.21, 3.2], [-2.86, 6.7, 3.18], [2.92, 5.04, 5.56], [1.49, 7.54, 5.57], [0.05, 5.04, 5.56], [-2.81, 8.4, 7.94], [-1.36, 5.89, 7.94], [0.05, 8.38, 7.94], [0.09, 6.65, 10.4], [1.4, 4.19, 10.44], [2.89, 6.64, 10.44], [2.89, 8.37, 0.83], [4.35, 5.85, 0.83], [5.8, 8.36, 0.83], [5.81, 6.7, 3.2], [4.36, 9.2, 3.19], [2.91, 6.7, 3.2], [8.71, 5.04, 5.57], [7.26, 7.54, 5.56], [5.83, 5.04, 5.56], [2.98, 8.41, 7.93], [4.39, 5.89, 7.96], [5.82, 8.38, 7.84], [5.76, 6.64, 10.44], [7.24, 4.28, 10.4], [8.64, 6.71, 10.44]]}, "run_times": ["search for forms and paths on the learned potential PET-MAD (155 atoms): 2,231 s on 16 vCPUs (Intel Xeon).", "r²SCAN relaxations of forms, paths and saddles in the DFT code, 14 runs (107 to 155 atoms): 177 to 815 s each on 8 vCPUs (AMD EPYC, Intel Xeon).", "search for forms and paths on the learned potential PET-MAD, 6 runs (107 to 155 atoms): 3 to 563 s each on 8 vCPUs (AMD EPYC, Intel Xeon).", "r²SCAN single point, with a search for lower electronic states, in the DFT code, 8 runs (155 atoms): 367 to 2,187 s each on 16 vCPUs (AMD EPYC, Intel Xeon).", "PBEsol stresses of the perfect crystal, for its lattice, in the DFT code (4 atoms): 5 s on 16 vCPUs (AMD EPYC).", "PBEsol single point, with a search for lower electronic states, in the DFT code, 3 runs (155 atoms): 194 to 583 s each on 16 vCPUs (AMD EPYC, Intel Xeon).", "RPBE stresses of the perfect crystal, for its lattice, in the DFT code (4 atoms): 5 s on 16 vCPUs (AMD EPYC).", "RPBE single point, with a search for lower electronic states, in the DFT code, 3 runs (155 atoms): 201 to 355 s each on 16 vCPUs (AMD EPYC, Intel Xeon).", "r²SCAN single point, with a search for lower electronic states, in the DFT code (156 atoms): 31 s on one H200.", "PBEsol single point, with a search for lower electronic states, in the DFT code (156 atoms): 17 s on one H200.", "RPBE single point, with a search for lower electronic states, in the DFT code (156 atoms): 18 s on one H200.", "r²SCAN single point, with a search for lower electronic states, in the DFT code, 9 runs (107 to 108 atoms): 312 to 865 s each on 8 vCPUs (AMD EPYC, Intel Xeon).", "PBEsol single point, with a search for lower electronic states, in the DFT code, 3 runs (107 to 108 atoms): 115 to 160 s each on 8 vCPUs (AMD EPYC, Intel Xeon).", "RPBE single point, with a search for lower electronic states, in the DFT code, 3 runs (107 to 108 atoms): 118 to 154 s each on 8 vCPUs (AMD EPYC)."]}